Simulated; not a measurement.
{"series": "Thermal ALD on hexagonal MoSi₂(10-11) from MoF6", "what_changes": "the co-reactant", "about": "These values are gathered from the members' own records, and the series may have further members that aren't given here. A pair of members is compared in the methods that have both. The methods disagree on it if two put it in opposite orders, each by more than any stated margin, and it's otherwise too close to tell if one is within that margin. Signs are counted likewise. A percentage is null where the mean size is within the margin. Agreement between methods doesn't show that they're right.", "quantities": [{"quantity": "the lowest temperature at which the film grows, limited or not, in K", "methods_and_checks": ["Our own mean-field simulations of thermal ALD on one face of the film, every 25 °C from 50 to 650 °C, with rate constants from plane-wave DFT: rev-vdW-DF2's structures and vibrations, and each functional's single points. The model has only the film's own surface and buries free carbon only where a quantity says so, so it can miss the decomposition that ends a real window. It assumes that by-products never return, so that an uphill cycle can run, that a dose of Si or B limits itself, and that just one layer of a compound film can react in a cycle, and mixes freely. It also assumes that H and a co-reactant's own species don't crowd the precursor's, though in DFT's layers they do. Many windows rest on that, so a note gives rev-vdW-DF2's value with shared crowding where it differs. Each cycle has its own list of steps, whose choice can change a carbon-bearing precursor's growth hundreds of times, and decide whether there is any. A full layer can jam, since a step's products need their whole size in it, which can give a false lack of growth. Growth can be very sensitive to those sizes: making one residue 7% smaller cut one cycle's a hundredfold, and giving fragments that differ only in H their own sizes, in place of one, moved some onsets by over 200 K, in several functionals alike. Growth counts as the film's where it's near its composition, the precursor doesn't go on depositing with its residues, and no one foreign solid stays favoured, with over one atom a nm² of its foreign elements on the face, through all the doses (in unlimited growth, the precursor's) of the last cycle, or of most of the last ones where they swing. One usually is after some dose, so a real film may be impure. Growth doesn't count as self-limited where a longer dose of the precursor, or of a co-reactant with Al or Zn, was found to raise the deposit steeply, to several layers. All four functionals put every checked deposition from a halide, a carbonyl or RuO4 too far uphill, by about half of its enthalpy's mean size, so a lack of growth, or etching, may be false even where they agree. This model missed our pass mark against published processes (70% of each outcome right, and temperatures within 50 K, better than guessing their median and 75% in order). So did an earlier version, whose cases guided its changes. It ran at its own doses, on flat faces, and is fitted to no case, but wasn't built blind to any. Growth counted, self-limited or not, at any temperature that the paper tried, unless one foreign solid stayed favoured. The figures are rev-vdW-DF2's. Its new cases are too few for a pass. Of 6 processes that grew the metal, it grew it in 3, but all of those are just old cases with one more dose. In 6 that grew an oxide or a nitride, it grew no metal, but nothing else either. For 7 precursors, its temperatures of decomposition were a mean 219 K from the published ones (42% of the absolute temperature; +162 K with its sign), or 120 K (23%; +40 K) if their carbon can become graphite, against 85 K for guessing their median. Many of the published ones are only upper bounds, and one is disputed. On the old cases, which are no test of the changes, it grew the metal in 19 of the 24 that did (RPBE in 4, and rev-vdW-DF2 in 2 if every adsorbate crowds every other), and wrongly in 3 of the 11 that didn't. It was off by 78 K (16%; +58 K) in 18 lowest reported temperatures of growth, against 47 K for guessing, and by 267 K (50%; +255 K) in 8 of decomposition, or 126 K (24%; +37 K) with graphite, against 86 K. Temperatures outside 50 to 650 °C count as those ends, and without graphite 9 of the 15 precursors didn't decompose below 650 °C. Most of the processes that grew the metal burn the ligands of Ru, Rh or Ir, and none confirms the model's growth from a chloride, or of a silicide or an aluminide. The model also missed our pass mark on published processes for Co, Cu, Ni, Pt, W and four nitrides, with no silicide or aluminide among them. They were listed beforehand, but the model was then changed after runs on closely related cycles, and a few weren't calculated. In rev-vdW-DF2 it grew the metal in 13 of 15 that did (7 if every adsorbate crowds every other, and 4 in RPBE), though two of those were only a Cu precursor's own decomposition. The count stayed at 13 until more of nitrogen's steps were added, which made it 14, but that came after these results had been seen, so the gain is no test. It grew the metal in just 2 of 12 more that had been set aside as poorer tests. It grew a conducting nitride in 2 of 10 that did, and only from 450 °C. Of 28 that gave an oxide, another nitride or nothing, it wrongly grew the conductor in 11 (4 with that crowding), and nothing in 14. With O₂ or O₃ as the only co-reactant, all 12 processes of Co, Cu, Ni and W really gave oxides, but it gave the metal in 7. It was off by a mean 122 K (23% of the absolute temperature; +89 K with its sign) in 11 lowest reported temperatures of growth, most of all on the nitrides, against 79 K for guessing their median. In 11 temperatures of decomposition, many only bounds and none on Cu or Ni, it was off by 264 K (51%; +264 K), or 135 K (26%; +84 K) with graphite, against 66 K. Those figures count as 650 °C the 2 that didn't grow below that, and the 7 that didn't decompose (1 with graphite)."], "members": [{"member": "Si2Cl6 and then H2", "note": "None up to 923 K in rev-vdW-DF2, r²SCAN+rVV10, optB88-vdW and RPBE. Near or below the simulated amounts of F*, DFT's layers rebuild the face or react, so their saturation is unsure, and a real face may go on reacting."}, {"member": "Si2H6", "note": "None up to 923 K in RPBE. MoF4 leaves as fast as its vapour pressure in the model allows at 200 °C in r²SCAN+rVV10; 150 °C in optB88-vdW. That rate is an upper bound, and the pressure can be several powers of ten off, so any etching, onset or end of growth there is unsure. In rev-vdW-DF2 at 150 to 400 °C a dose converts or removes nearly all of the main solid in the one layer within reach, so with a deeper reach it might go on. Near or below the simulated amounts of F*, DFT's layers rebuild the face or react, so their saturation is unsure, and a real face may go on reacting.", "optB88-vdW": 398.0}, {"member": "Si3H8", "note": "None up to 923 K in RPBE. MoF4 leaves as fast as its vapour pressure in the model allows at 200 °C in r²SCAN+rVV10; 150 °C in optB88-vdW. That rate is an upper bound, and the pressure can be several powers of ten off, so any etching, onset or end of growth there is unsure. In rev-vdW-DF2 at 150 to 400 °C a dose converts or removes nearly all of the main solid in the one layer within reach, so with a deeper reach it might go on. Near or below the simulated amounts of F*, DFT's layers rebuild the face or react, so their saturation is unsure, and a real face may go on reacting."}, {"member": "SiCl4 and then H2", "note": "None up to 923 K in rev-vdW-DF2, r²SCAN+rVV10, optB88-vdW and RPBE. Near or below the simulated amounts of F*, DFT's layers rebuild the face or react, so their saturation is unsure, and a real face may go on reacting."}, {"member": "SiH2I2", "note": "None up to 923 K in RPBE. At 250 to 275 °C in r²SCAN+rVV10 the cycles don't settle, but swing, and their mean is given. Such swings need the model's uniform layer, and may not be real. In rev-vdW-DF2 at 275 to 400 °C a dose converts or removes nearly all of the main solid in the one layer within reach, so with a deeper reach it might go on. Near or below the simulated amounts of F* and I*, DFT's layers rebuild the face or react, so their saturation is unsure, and a real face may go on reacting.", "rev-vdW-DF2": 623.0, "r²SCAN+rVV10": 723.0, "optB88-vdW": 623.0}, {"member": "SiH3CH3", "note": "None up to 923 K in RPBE. At 300 °C rev-vdW-DF2 favours solid SiC after SiH3CH3, by 0.41 eV an atom. The model keeps such atoms on top, for another dose to remove, so a real film may be less pure, or that solid. MoF4 leaves as fast as its vapour pressure in the model allows at 200 °C in r²SCAN+rVV10; 150 °C in optB88-vdW. That rate is an upper bound, and the pressure can be several powers of ten off, so any etching, onset or end of growth there is unsure. At 225 °C in rev-vdW-DF2; 325 °C in r²SCAN+rVV10 the cycles don't settle, but swing, and their mean is given. Such swings need the model's uniform layer, and may not be real. In rev-vdW-DF2 at 225 to 400 °C a dose converts or removes nearly all of the main solid in the one layer within reach, so with a deeper reach it might go on. Near or below the simulated amounts of F*, DFT's layers rebuild the face or react, so their saturation is unsure, and a real face may go on reacting."}, {"member": "SiH3Cl", "note": "In rev-vdW-DF2 at 250 to 400 °C a dose converts or removes nearly all of the main solid in the one layer within reach, so with a deeper reach it might go on. Near or below the simulated amounts of Cl* and F*, DFT's layers rebuild the face or react, so their saturation is unsure, and a real face may go on reacting.", "r²SCAN+rVV10": 623.0, "RPBE": 873.0}, {"member": "SiH3N(CH3)2", "note": "None up to 923 K in optB88-vdW and RPBE. The cycles already deposit from 898 K in optB88-vdW (solid C), and only the favouring of that solid keeps this from counting. How much of it would form wasn't calculated. At 175 °C rev-vdW-DF2 favours solid C after MoF6, by 0.92 eV an atom. The model keeps such atoms on top, for another dose to remove, so a real film may be less pure, or that solid. MoF4 leaves as fast as its vapour pressure in the model allows at 200 °C in r²SCAN+rVV10; 150 °C in optB88-vdW. That rate is an upper bound, and the pressure can be several powers of ten off, so any etching, onset or end of growth there is unsure. Near or below the simulated amounts of F* and N*, DFT's layers rebuild the face or react, so their saturation is unsure, and a real face may go on reacting."}, {"member": "SiH4", "note": "MoF4 leaves as fast as its vapour pressure in the model allows at 200 °C in r²SCAN+rVV10; 150 °C in optB88-vdW. That rate is an upper bound, and the pressure can be several powers of ten off, so any etching, onset or end of growth there is unsure. Near or below the simulated amounts of F*, DFT's layers rebuild the face or react, so their saturation is unsure, and a real face may go on reacting.", "r²SCAN+rVV10": 448.0, "optB88-vdW": 448.0, "RPBE": 648.0}, {"member": "SiH4 and then H2", "note": "MoF4 leaves as fast as its vapour pressure in the model allows at 200 °C in r²SCAN+rVV10; 150 °C in optB88-vdW. That rate is an upper bound, and the pressure can be several powers of ten off, so any etching, onset or end of growth there is unsure. Near or below the simulated amounts of F*, DFT's layers rebuild the face or react, so their saturation is unsure, and a real face may go on reacting.", "r²SCAN+rVV10": 448.0, "optB88-vdW": 448.0, "RPBE": 648.0}, {"member": "SiHCl3 and then H2", "note": "None up to 923 K in rev-vdW-DF2, r²SCAN+rVV10, optB88-vdW and RPBE. At 275 to 300 °C in r²SCAN+rVV10 the cycles don't settle, but swing, and their mean is given. Such swings need the model's uniform layer, and may not be real. Near or below the simulated amounts of Cl* and F*, DFT's layers rebuild the face or react, so their saturation is unsure, and a real face may go on reacting."}]}, {"quantity": "the width of the film's window of self-limited growth up to 400 °C, in K (25 for each temperature in it)", "methods_and_checks": ["Our own mean-field simulations of thermal ALD on one face of the film, every 25 °C from 50 to 650 °C, with rate constants from plane-wave DFT: rev-vdW-DF2's structures and vibrations, and each functional's single points. The model has only the film's own surface and buries free carbon only where a quantity says so, so it can miss the decomposition that ends a real window. It assumes that by-products never return, so that an uphill cycle can run, that a dose of Si or B limits itself, and that just one layer of a compound film can react in a cycle, and mixes freely. It also assumes that H and a co-reactant's own species don't crowd the precursor's, though in DFT's layers they do. Many windows rest on that, so a note gives rev-vdW-DF2's value with shared crowding where it differs. Each cycle has its own list of steps, whose choice can change a carbon-bearing precursor's growth hundreds of times, and decide whether there is any. A full layer can jam, since a step's products need their whole size in it, which can give a false lack of growth. Growth can be very sensitive to those sizes: making one residue 7% smaller cut one cycle's a hundredfold, and giving fragments that differ only in H their own sizes, in place of one, moved some onsets by over 200 K, in several functionals alike. Growth counts as the film's where it's near its composition, the precursor doesn't go on depositing with its residues, and no one foreign solid stays favoured, with over one atom a nm² of its foreign elements on the face, through all the doses (in unlimited growth, the precursor's) of the last cycle, or of most of the last ones where they swing. One usually is after some dose, so a real film may be impure. Growth doesn't count as self-limited where a longer dose of the precursor, or of a co-reactant with Al or Zn, was found to raise the deposit steeply, to several layers. All four functionals put every checked deposition from a halide, a carbonyl or RuO4 too far uphill, by about half of its enthalpy's mean size, so a lack of growth, or etching, may be false even where they agree. This model missed our pass mark against published processes (70% of each outcome right, and temperatures within 50 K, better than guessing their median and 75% in order). So did an earlier version, whose cases guided its changes. It ran at its own doses, on flat faces, and is fitted to no case, but wasn't built blind to any. Growth counted, self-limited or not, at any temperature that the paper tried, unless one foreign solid stayed favoured. The figures are rev-vdW-DF2's. Its new cases are too few for a pass. Of 6 processes that grew the metal, it grew it in 3, but all of those are just old cases with one more dose. In 6 that grew an oxide or a nitride, it grew no metal, but nothing else either. For 7 precursors, its temperatures of decomposition were a mean 219 K from the published ones (42% of the absolute temperature; +162 K with its sign), or 120 K (23%; +40 K) if their carbon can become graphite, against 85 K for guessing their median. Many of the published ones are only upper bounds, and one is disputed. On the old cases, which are no test of the changes, it grew the metal in 19 of the 24 that did (RPBE in 4, and rev-vdW-DF2 in 2 if every adsorbate crowds every other), and wrongly in 3 of the 11 that didn't. It was off by 78 K (16%; +58 K) in 18 lowest reported temperatures of growth, against 47 K for guessing, and by 267 K (50%; +255 K) in 8 of decomposition, or 126 K (24%; +37 K) with graphite, against 86 K. Temperatures outside 50 to 650 °C count as those ends, and without graphite 9 of the 15 precursors didn't decompose below 650 °C. Most of the processes that grew the metal burn the ligands of Ru, Rh or Ir, and none confirms the model's growth from a chloride, or of a silicide or an aluminide. The model also missed our pass mark on published processes for Co, Cu, Ni, Pt, W and four nitrides, with no silicide or aluminide among them. They were listed beforehand, but the model was then changed after runs on closely related cycles, and a few weren't calculated. In rev-vdW-DF2 it grew the metal in 13 of 15 that did (7 if every adsorbate crowds every other, and 4 in RPBE), though two of those were only a Cu precursor's own decomposition. The count stayed at 13 until more of nitrogen's steps were added, which made it 14, but that came after these results had been seen, so the gain is no test. It grew the metal in just 2 of 12 more that had been set aside as poorer tests. It grew a conducting nitride in 2 of 10 that did, and only from 450 °C. Of 28 that gave an oxide, another nitride or nothing, it wrongly grew the conductor in 11 (4 with that crowding), and nothing in 14. With O₂ or O₃ as the only co-reactant, all 12 processes of Co, Cu, Ni and W really gave oxides, but it gave the metal in 7. It was off by a mean 122 K (23% of the absolute temperature; +89 K with its sign) in 11 lowest reported temperatures of growth, most of all on the nitrides, against 79 K for guessing their median. In 11 temperatures of decomposition, many only bounds and none on Cu or Ni, it was off by 264 K (51%; +264 K), or 135 K (26%; +84 K) with graphite, against 66 K. Those figures count as 650 °C the 2 that didn't grow below that, and the 7 that didn't decompose (1 with graphite)."], "members": [{"member": "Si2Cl6 and then H2", "note": "Near or below the simulated amounts of F*, DFT's layers rebuild the face or react, so their saturation is unsure, and a real face may go on reacting.", "rev-vdW-DF2": 0.0, "r²SCAN+rVV10": 0.0, "optB88-vdW": 0.0, "RPBE": 0.0}, {"member": "Si2H6", "note": "MoF4 leaves as fast as its vapour pressure in the model allows at 200 °C in r²SCAN+rVV10; 150 °C in optB88-vdW. That rate is an upper bound, and the pressure can be several powers of ten off, so any etching, onset or end of growth there is unsure. In rev-vdW-DF2 at 150 to 400 °C a dose converts or removes nearly all of the main solid in the one layer within reach, so with a deeper reach it might go on. Near or below the simulated amounts of F*, DFT's layers rebuild the face or react, so their saturation is unsure, and a real face may go on reacting.", "r²SCAN+rVV10": 275.0, "optB88-vdW": 300.0, "RPBE": 0.0}, {"member": "Si3H8", "note": "MoF4 leaves as fast as its vapour pressure in the model allows at 200 °C in r²SCAN+rVV10; 150 °C in optB88-vdW. That rate is an upper bound, and the pressure can be several powers of ten off, so any etching, onset or end of growth there is unsure. In rev-vdW-DF2 at 150 to 400 °C a dose converts or removes nearly all of the main solid in the one layer within reach, so with a deeper reach it might go on. Near or below the simulated amounts of F*, DFT's layers rebuild the face or react, so their saturation is unsure, and a real face may go on reacting.", "r²SCAN+rVV10": 275.0, "RPBE": 0.0}, {"member": "SiCl4 and then H2", "note": "Near or below the simulated amounts of F*, DFT's layers rebuild the face or react, so their saturation is unsure, and a real face may go on reacting.", "rev-vdW-DF2": 0.0, "r²SCAN+rVV10": 0.0, "optB88-vdW": 0.0, "RPBE": 0.0}, {"member": "SiH2I2", "note": "With shared crowding, 25 K. At 250 to 275 °C in r²SCAN+rVV10 the cycles don't settle, but swing, and their mean is given. Such swings need the model's uniform layer, and may not be real. In rev-vdW-DF2 at 275 to 400 °C a dose converts or removes nearly all of the main solid in the one layer within reach, so with a deeper reach it might go on. Near or below the simulated amounts of F* and I*, DFT's layers rebuild the face or react, so their saturation is unsure, and a real face may go on reacting.", "r²SCAN+rVV10": 0.0, "RPBE": 0.0}, {"member": "SiH3CH3", "note": "At 300 °C rev-vdW-DF2 favours solid SiC after SiH3CH3, by 0.41 eV an atom. The model keeps such atoms on top, for another dose to remove, so a real film may be less pure, or that solid. MoF4 leaves as fast as its vapour pressure in the model allows at 200 °C in r²SCAN+rVV10; 150 °C in optB88-vdW. That rate is an upper bound, and the pressure can be several powers of ten off, so any etching, onset or end of growth there is unsure. At 225 °C in rev-vdW-DF2; 325 °C in r²SCAN+rVV10 the cycles don't settle, but swing, and their mean is given. Such swings need the model's uniform layer, and may not be real. In rev-vdW-DF2 at 225 to 400 °C a dose converts or removes nearly all of the main solid in the one layer within reach, so with a deeper reach it might go on. Near or below the simulated amounts of F*, DFT's layers rebuild the face or react, so their saturation is unsure, and a real face may go on reacting.", "RPBE": 0.0}, {"member": "SiH3Cl", "note": "In rev-vdW-DF2 at 250 to 400 °C a dose converts or removes nearly all of the main solid in the one layer within reach, so with a deeper reach it might go on. Near or below the simulated amounts of Cl* and F*, DFT's layers rebuild the face or react, so their saturation is unsure, and a real face may go on reacting.", "RPBE": 0.0}, {"member": "SiH3N(CH3)2", "note": "With shared crowding, 0 K. At 175 °C rev-vdW-DF2 favours solid C after MoF6, by 0.92 eV an atom. The model keeps such atoms on top, for another dose to remove, so a real film may be less pure, or that solid. MoF4 leaves as fast as its vapour pressure in the model allows at 200 °C in r²SCAN+rVV10; 150 °C in optB88-vdW. That rate is an upper bound, and the pressure can be several powers of ten off, so any etching, onset or end of growth there is unsure. Near or below the simulated amounts of F* and N*, DFT's layers rebuild the face or react, so their saturation is unsure, and a real face may go on reacting.", "optB88-vdW": 0.0, "RPBE": 0.0}, {"member": "SiH4", "note": "MoF4 leaves as fast as its vapour pressure in the model allows at 200 °C in r²SCAN+rVV10; 150 °C in optB88-vdW. That rate is an upper bound, and the pressure can be several powers of ten off, so any etching, onset or end of growth there is unsure. Near or below the simulated amounts of F*, DFT's layers rebuild the face or react, so their saturation is unsure, and a real face may go on reacting.", "rev-vdW-DF2": 275.0, "r²SCAN+rVV10": 250.0, "optB88-vdW": 250.0}, {"member": "SiH4 and then H2", "note": "MoF4 leaves as fast as its vapour pressure in the model allows at 200 °C in r²SCAN+rVV10; 150 °C in optB88-vdW. That rate is an upper bound, and the pressure can be several powers of ten off, so any etching, onset or end of growth there is unsure. Near or below the simulated amounts of F*, DFT's layers rebuild the face or react, so their saturation is unsure, and a real face may go on reacting.", "rev-vdW-DF2": 275.0, "r²SCAN+rVV10": 250.0, "optB88-vdW": 250.0}, {"member": "SiHCl3 and then H2", "note": "At 275 to 300 °C in r²SCAN+rVV10 the cycles don't settle, but swing, and their mean is given. Such swings need the model's uniform layer, and may not be real. Near or below the simulated amounts of Cl* and F*, DFT's layers rebuild the face or react, so their saturation is unsure, and a real face may go on reacting.", "rev-vdW-DF2": 0.0, "r²SCAN+rVV10": 0.0, "optB88-vdW": 0.0, "RPBE": 0.0}]}]}